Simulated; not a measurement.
{"capacitor": "A film of wurtzite AlN (0001), 8 cation planes thick, at the polar bulk's lattice, between IrAl(110) electrodes, polarised upwards, with one N vacancy in the outermost layer at the top face", "model": "It's a periodic stack at 0 K, which starts as one domain with abrupt, coherent interfaces, though the search may move their outermost anions. One slab of the electrode joins the film's top to the next image's bottom, which shorts the capacitor. The cell's area is 83.3 Å², each plane has 10 of the film's cations, and the electrodes are strained onto it. Unless a change is named, the film starts stoichiometric, in whole bilayers. Polarisation is counted from the flat, layered form's, so it points to the metal-polar face.", "method": "Plane-wave PAW DFT in VASP 6.6.1 at 520 eV, with 2 irreducible k-points, Gaussian smearing of 0.15 eV and no spin. For each face the learned potential PET-MAD proposed structures, from a basin-hopping search of the registry and the outermost atoms' places, at one orientation of the electrode. The whole stack's atoms and its third cell vector were then relaxed in r²SCAN+rVV10, with PET-MAD proposing the steps. Every other method is a single point on that structure. In that relaxed stack PET-MAD tried 10 anions to take. After three DFT steps its best starts had 0.00 eV, 0.34 eV and 0.02 eV (from the unrelaxed site) over the one that was relaxed in r²SCAN+rVV10, as a neutral cell. The defect repeats every 83 Å² (1.2×10¹⁴ cm⁻²), with its nearest image 5.4 Å away. A defect can trade electrons with the electrodes, and a charged one is then a sheet of charge, which can cost more than a dilute one would. The N goes to N₂ at 0 K, with no zero-point energy or correction of the molecule's binding. Where atoms took each other's sites, the defect is given where it ended. The emptied site is carried with the cation planes beside it. The bands' shifts are those of the electrostatic potential at the cations. A barrier is the distance from the Fermi level to the film's band edge, extrapolated to its outermost cations along the straight line of the electrostatic potential at its middle's atoms, whose slope is the field. In a polar (001) fluorite that line is fitted with a tail from each face, which falls to 31% a plane, so its field is the one that the middle would have without the faces' distortions. r²SCAN+rVV10's edges are those of a crystal that repeats the film's middle, on a Γ-centred mesh and without spin–orbit coupling. A layer's offset is null where it lacks a fifth or more of the bulk's anions.", "known_errors": "These energies have no measured values to be checked against. Faces of nearly the same energy can have very different barriers, and the search can miss a lower one. Between HfO₂, Hf₀.₅Zr₀.₅O₂ and ZrO₂ on one electrode, beyond the usual shift between those films, 30% of the barriers differed by over 0.25 eV (14% of their mean), and the worst by 2.5 eV, which can reverse the change on switching. So such a difference may come from the face that was found, and not from the film or electrode.", "numerical_checks": "The relaxation took 5 DFT points, and left a largest force of 0.018 eV/Å. A single point with spin ended with no moment over 0.05 µB.", "doubts": ["The electrode is strained by up to 5.8%.", "Some of these results are doubtful; see the notes after them."], "the_film's_bulk": {"lattice": "stress-free", "atoms_in_its_cell": 4, "that_cell's_r²SCAN+rVV10_edges_A": [3.101, 3.101, 4.968], "angles_deg": [90.0, 90.0, 120.0], "gaps_eV": {"r²SCAN+rVV10": 4.93, "PBEsol": 4.22, "LDA": 4.32, "RPBE": 4.34, "TASK": 6.01, "HSE06": 5.67}, "the_polar_phase's_r²SCAN+rVV10_polarisation_across_the_film_uC_per_cm2": 135.2, "its_PBEsol_optical_permittivity": 4.7}, "the_electrodes": {"crystal": "CsCl-type IrAl", "face": "IrAl(110)", "r²SCAN+rVV10_bulk_a_b_c_A": [2.99, 2.99, 2.99], "principal_strains_to_fit_the_film_percent": [5.8, 3.7], "atomic_planes": 5, "atoms_in_its_first_plane": {"Al": 6, "Ir": 6}}, "energy_to_make_it_eV": {"r²SCAN+rVV10": 3.39, "PBEsol": 2.91, "LDA": 3.36, "RPBE": 2.42, "the_methods_agree_in_sign": "yes", "PBEsol_on_a_finer_k-mesh": 2.95}, "without_the_defect": {"outcome": "It stays polar, with 100% of the bulk's polarisation across its middle.", "r²SCAN+rVV10_barriers_at_the_bottom_and_top_eV": {"for_electrons": [3.07, 3.11], "for_holes": [1.86, 1.82]}, "r²SCAN+rVV10_upward_field_MV_per_cm": 0.2}, "r²SCAN+rVV10_surroundings": {"the_emptied_site": {"height_above_the_bottom_cation_plane_A": 16.69, "its_nearest_atoms_before_A": "Al 1.85; Al 1.86; Al 1.87; Al 1.91; N 2.99; N 3.00; N 3.00", "and_after_A": "Al 1.70; Al 1.75; Al 1.85; Al 2.17; Ir 2.78; N 2.95; N 2.99"}, "electrons_that_the_electrode's_own_atoms_gain_at_the_bottom_and_top_by_Bader": [0.07, 0.7], "cation_planes_from_the_bottom": {"height_A": [0.0, 2.48, 4.97, 7.45, 9.93, 12.42, 14.9, 17.43], "cations'_offset_above_their_layer's_anions_A": [0.57, 0.58, 0.59, 0.59, 0.58, 0.59, 0.59, 0.63], "that_offset_in_the_bulk_A": [0.59, 0.59, 0.59, 0.59, 0.59, 0.59, 0.59, 0.59], "states_at_the_Fermi_level_per_eV_and_cation": [0.004, 0.00049, 4.6e-05, 1.1e-05, 3.3e-05, 0.00035, 0.0026, 0.01], "cations'_mean_Bader_charge_e": [2.39, 2.4, 2.4, 2.4, 2.4, 2.4, 2.32, 2.18], "that_offset_without_the_defect_A": [0.57, 0.59, 0.59, 0.59, 0.59, 0.59, 0.59, 0.62], "the_defect's_shift_of_the_bands_against_the_Fermi_level_eV": [-0.02, -0.04, -0.06, -0.09, -0.11, -0.14, -0.17, -0.22]}}, "r²SCAN+rVV10_structure": {"formula": "N79Al110Ir30", "cell_A": [[0.0, 5.371, 0.0], [-15.503, 0.0, 0.0], [1.887, 2.302, 30.694]], "only_these_atoms_are_printed": "those within 4.5 Å of the defect", "the_emptied_site_x_y_z_A": [-6.2, 0.05, 16.69], "atoms_x_y_z_A": "N -6.17 3.59 14.27; N -4.60 0.93 14.29; N -7.70 0.90 14.30; N -9.25 3.58 14.30; N -3.07 3.63 14.31; Al -6.14 0.01 14.84; Al -7.70 2.68 14.88; Al -4.61 2.72 14.88; Al -9.23 5.36 14.91; Al -3.07 0.04 14.93; N -7.65 2.71 16.77; N -4.69 2.73 16.77; N -9.18 5.32 16.83; N -3.14 0.08 16.85; Al -6.18 3.83 17.26; Al -4.81 0.91 17.32; Al -9.27 3.47 17.42; Al -3.13 3.62 17.48; Al -7.85 1.04 17.68; Ir -6.21 0.07 19.47; Al -6.27 2.76 19.89; Al -3.65 0.95 19.91; Al -9.06 4.57 19.93"}, "notes_on_the_results": {"doubts": ["In the capacitor that it's compared with, a finer k-mesh moves PBEsol's barriers by up to 0.042 eV (1.0% of its gap), and the voltage across the film from 0.012 to -0.050 V.", "At one face or both, the electrode's atoms moved by a median of up to 0.3 Å against the film, so the energy includes its sliding or rearranging."]}, "run_times": ["r²SCAN+rVV10 relaxation of the film's bulk crystal in VASP (4 atoms): 126 s on 32 vCPUs (AMD EPYC).", "r²SCAN+rVV10, PBEsol, LDA, RPBE, TASK band edges of the film's bulk crystal in VASP (4 atoms): 22 s on 32 vCPUs (AMD EPYC).", "HSE06 band edges of the film's bulk crystal in VASP (4 atoms): 49 s on 32 vCPUs (AMD EPYC).", "r²SCAN+rVV10 Berry phases and PBEsol optical permittivity of the film's bulk crystal in VASP (4 atoms): 206 s on 32 vCPUs (Intel Xeon).", "r²SCAN+rVV10 relaxation of an electrode's bulk crystal in VASP (2 atoms): 121 s on 16 vCPUs (AMD EPYC).", "r²SCAN+rVV10 relaxation and single points of a molecule in VASP (2 atoms): 178 s on 16 vCPUs (AMD EPYC).", "search for an interface's structure with the learned potential PET-MAD, 2 runs (140 atoms): 453 to 900 s each on 32 vCPUs (AMD EPYC).", "first relaxation of a capacitor with the learned potential PET-MAD (220 atoms): 25 s on 8 vCPUs (AMD EPYC).", "r²SCAN+rVV10 relaxation of a capacitor in VASP, with steps from PET-MAD, 5 runs (219 to 220 atoms): 1,059 to 4,299 s each on 32 vCPUs (AMD EPYC).", "search for a defect's site with the learned potential PET-MAD, 2 runs (220 atoms): 55 to 77 s each on 32 vCPUs (AMD EPYC, Intel Xeon).", "r²SCAN+rVV10 single point of a capacitor in VASP, with Bader charges by critic2, 2 runs (219 to 220 atoms): 667 to 1,002 s each on 32 vCPUs (AMD EPYC).", "PBEsol, LDA, RPBE single points of a capacitor in VASP, 2 runs (219 to 220 atoms): 1,006 to 1,112 s each on 32 vCPUs (AMD EPYC).", "PBEsol single point of a capacitor in VASP, 2 runs (219 to 220 atoms): 613 to 673 s each on 32 vCPUs (AMD EPYC, Intel Xeon).", "r²SCAN+rVV10 single point of a capacitor with spin in VASP, 2 runs (219 to 220 atoms): 1,271 to 1,969 s each on 32 vCPUs (Intel Xeon).", "TASK single point of a capacitor in VASP (220 atoms): 946 s on 32 vCPUs (AMD EPYC).", "r²SCAN+rVV10 band edges and Berry phase of a crystal that repeats the film's middle in VASP (4 atoms): 39 s on 32 vCPUs (Intel Xeon)."]}